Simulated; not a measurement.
{"material": "P4/mbm Mo₃B₂(201) on I-42d AgAlS₂(101)", "family": "metals on semiconductors and insulators", "design": {"substrate": "AgAlS2", "film": "Mo3B2", "fit": 1}, "method": "One abrupt interface between two stoichiometric slabs in vacuum, at 0 K, with the film strained to the substrate. Indices are on the axes of each space group's standard setting. Each crystal was relaxed beforehand in r²SCAN+rVV10 in VASP. The learned potential PET-MAD ranked its faces and endings, and with D3 chose the arrangement, and but for magnetic metals and some other magnets set the film's thinning and inner displacements and each slab's far face, which DFT holds as they are. r²SCAN+rVV10 in our DFT code (PAW, 480 eV, dipole correction) relaxed up to 6 Å on each side of the interface, and the same atoms of each slab alone, for up to three pairs of endings. The values are those of the pair with the highest work of separation less the cost of its two cuts, which is the potential's less what the bare slabs gain in DFT. Band edges are those of the unstrained bulk crystals in HSE06, plus any spin–orbit shift from r²SCAN in VASP, lined up by the atoms' potentials in each slab's middle, and followed to the interface along any field there.", "check_against_measurements": {"summary": "The barriers were compared with published measurements on 249 pairs, whatever face was measured and with a pair's two barriers related by its measured gap, and were 0.45 eV off for electrons and 0.53 for holes (root mean square), with the largest misses on wide gaps. Their differences between two substrates under one metal beat predicting none, though for electrons only narrowly without the gaps of over 5 eV, but those between two metals on one substrate didn't: they were 0.44 eV off against 0.38, though 70% of those measured at 0.2 eV or more had the right sign. The works were compared with those of 62 pairs, mostly from liquid drops on ceramics or glass and then raised by 28% (the median by which the solid metals' calculated surface energies exceed their liquids' measured surface tensions), and were 0.76 J/m² too high on average, most of all on nitrides, SiC and diamond, and their differences were worse than predicting none (1.04 against 0.54 J/m²). The dipole is unchecked. Where two metals' barriers were calculated to differ by 0.65 eV or more, the measured difference was typically a third of that, so a ranking of metals is the calculation's, and may not hold in real contacts. The 25 electron barriers that were calculated at 0.6 eV or less, with 1.5 eV or more for holes, were 0.5 eV too low on average. About a fifth of the library was added after this comparison: most of its magnets, ordered alloys and semimetals, every crystal of over 24 atoms, and those with Pr, Nd or a noble gas. Eleven electron barriers with those metals, seven of them Cr's, were then 0.77 eV off, or 0.43 without Cr on BN, which was 2.2 eV too low. Three more were stopped unfinished.", "properties": {"electron barrier": {"bar": "missed, with an error in a change of substrate of 0.63 eV, against a bar of 0.40 and 1.31 for predicting no change", "least_change_taken_as_resolved": "0.65 eV"}, "hole barrier": {"bar": "missed, with an error in a change of substrate of 0.80 eV, against a bar of 0.40 and 1.71 for predicting no change", "least_change_taken_as_resolved": "0.8 eV"}}, "failed": {"a barrier's change between two metals on one substrate": "an error of 0.44 eV, against a bar of 0.40 and 0.38 for predicting no change", "work of separation": "an error in a change of 1.04 J/m², against a bar of 0.45 and 0.54 for predicting no change"}}, "known_limit": "Against measurements of liquid metals on crystals with a gap, this method's works of separation did worse than predicting no change. They are those of ideal, clean faces, and can be many times the measured ones, above all on diamond, SiC and nitrides. Our DFT code often warns that a k-mesh, which is shifted off Γ, lacks the crystal's symmetry. For 107 bulk crystals with that warning, the HSE06 gaps were within 0.1 eV of VASP's. Its effect on the slabs is untested.", "warnings": ["Nothing tests how far the two crystals would react in time, or whether this interface could be grown. Other faces, endings or oxygen contents can give very different values."], "caution": "Some of these results are doubtful; see the notes after them.", "substrate": {"formula": "AgAlS2", "space_group": "I-42d", "lattice_lengths_A": [5.707, 5.707, 10.278], "face": "(101)", "cells_in_the_ending": 1, "outer_planes_before_relaxing": "Ag, S at 0.6 Å, Ag at 1.2 Å, S at 2.1 Å", "on_the_relaxed_bare_face": "each element's outermost atom lies at a depth of 0.0 Å for S, 0.4 Å for Ag and 2.0 Å for Al", "hse06_gap_eV": 3.19, "r2scan_rvv10_gap_without_spin_orbit_coupling_eV": 2.51, "spin_orbit_coupling_included": true, "bare_ionisation_energy_eV": 6.63, "bare_electron_affinity_eV": 3.44}, "film": {"formula": "Mo3B2", "space_group": "P4/mbm", "lattice_lengths_A": [6.01, 6.01, 3.142], "face": "(201)", "cells_in_the_ending": 1, "outer_planes_before_relaxing": "Mo₂B₂, Mo₂ at 0.5 Å, Mo₂B₂ at 0.9 Å, Mo₂B₂ at 2.2 Å", "on_the_relaxed_bare_face": "each element's outermost atom lies at a depth of 0.0 Å for B and 0.3 Å for Mo", "note": "The lattice lengths are the unstrained crystal's, and the bare levels the strained film's.", "bare_work_function_eV": 4.8}, "fit": "2 cells of Mo₃B₂(201) on 3 of AgAlS₂(101), with [11-2] along [1-3-1], in 100.6 Å² and 216 atoms; the film is strained by −1.6% and −2.2% in the plane and +1.2% along its normal", "values": {"electron_barrier_eV": 1.38, "hole_barrier_eV": 1.81, "work_of_separation_J_per_m2": 1.77, "shortest_distance_across_A": 2.3, "interface_dipole_eV": -0.02}, "standard_errors": {}, "definitions": {"electron_barrier_eV": "The substrate's conduction edge less the Fermi level.", "hole_barrier_eV": "The Fermi level less the substrate's valence edge.", "work_of_separation_J_per_m2": "The energy to part the interface into two relaxed slabs, with the film still strained.", "shortest_distance_across_A": "The shortest distance between an atom of the substrate and one of the film.", "interface_dipole_eV": "How far joining raises the film's levels against the substrate's, from where a common vacuum level puts them."}, "search": ["the learned potential PET-MAD, with D3's dispersion, relaxed 32 placings of 2 pairs of endings, and has a work of separation of 1.76 J/m² for this one", "AgAlS₂ ends, before relaxing and in one cell of its face, in Ag, S at 0.6 Å, Ag at 1.2 Å, S at 2.1 Å", "Mo₃B₂ ends, before relaxing and in one cell of its face, in Mo₂B₂, Mo₂ at 0.5 Å, Mo₂B₂ at 0.9 Å, Mo₂B₂ at 2.2 Å"], "other_endings": ["in the same DFT with AgAlS₂ ending in S, Al at 0.4 Å, S at 1.0 Å, Al at 1.7 Å, which ranks 0.17 J/m² behind: electron barrier 1.18 eV, hole barrier 2.01 eV, dipole −0.16 eV and work of separation 1.59 J/m², with a bare ionisation energy of 6.97 eV for AgAlS₂ and B–S nearest across (its joined cell's furthest atom, of Al, moved 1.27 Å; less sure, for a rearranged joined cell and the start of a reaction or of mixing)"], "bonding": "shortest distance across 2.30 Å (B–Ag, the film's atom first); contacts within 1.17 times their covalent radii and 0.7 Å of both atoms' shortest: B–Ag 5.0 per nm² at 2.30–2.66 Å, Mo–S 8.9 per nm² at 2.39–2.73 Å, Mo–Ag 11.9 per nm² at 2.71–3.12 Å", "structure": {"cell_A": [[8.561, 5.878, 0.0], [-8.561, 5.878, 0.0], [0.0, 0.0, 46.08]], "symbols": "S Al S Al S Ag S Ag S Al S Al S Ag S Ag S Al S Al S Ag S Ag S Al S Al S Ag S Ag S Al S Al S Ag S Ag S Al S Al S Ag S Ag S Al S Al S Ag S Ag S Al S Al S Ag S Ag S Al S Al S Ag S Ag S Al S Al S Ag S Ag S Al S Al S Ag S Ag S Al S Al S Ag S Ag B B Mo Mo Mo Mo Mo Mo B B B B Mo Mo Mo Mo Mo Mo B B B B Mo Mo Mo Mo Mo Mo B B B B Mo Mo Mo Mo Mo Mo B B B B Mo Mo Mo Mo Mo Mo B B B B Mo Mo Mo Mo Mo Mo B B B B Mo Mo Mo Mo Mo Mo B B B B Mo Mo Mo Mo Mo Mo B B B B Mo Mo Mo Mo Mo Mo B B B B Mo Mo Mo Mo Mo Mo B B B B Mo Mo Mo Mo Mo Mo B B B B Mo Mo Mo Mo Mo Mo B B", "substrate_atoms": 96, "positions_from_the_learned_potential_A": [[1.36, 6.23, 7.02], [0.36, 7.85, 8.03], [1.23, 9.85, 7.82], [-0.02, 11.55, 8.57], [-1.54, 7.48, 9.09], [2.72, 9.46, 9.83], [-4.02, 5.25, 10.49], [0.01, 7.07, 11.07], [1.43, 9.01, 11.96], [0.0, 10.71, 12.37], [-1.68, 6.64, 12.99], [2.85, 8.46, 13.62], [-4.28, 4.28, 14.02], [-0.0, 6.21, 14.86], [1.68, 8.03, 15.49], [0.0, 9.85, 16.11], [-1.43, 5.91, 16.95], [2.85, 7.6, 17.36], [-4.53, 3.54, 17.98], [-5.71, 5.35, 18.6], [1.43, 7.05, 19.01], [0.0, 8.99, 19.85], [-6.88, 4.92, 20.48], [2.89, 6.79, 21.08], [-1.38, 8.62, 21.99], [-5.65, 4.47, 22.28], [1.2, 6.2, 22.91], [0.09, 8.04, 23.6], [1.63, 9.63, 23.98], [-3.41, 5.65, 25.2], [-0.81, 7.52, 25.71], [3.45, 8.5, 25.55], [-4.35, 6.23, 7.02], [-5.34, 7.85, 8.03], [4.09, 3.97, 7.82], [2.83, 5.67, 8.57], [1.32, 1.6, 9.09], [-2.99, 9.46, 9.83], [7.4, 5.25, 10.49], [-5.7, 7.07, 11.07], [4.28, 3.14, 11.96], [2.85, 4.83, 12.37], [-7.39, 6.64, 12.99], [-2.85, 8.46, 13.62], [-1.43, 10.15, 14.02], [-5.71, 6.21, 14.86], [-4.03, 8.03, 15.49], [2.85, 3.97, 16.11], [-7.13, 5.91, 16.95], [-2.85, 7.6, 17.36], [-1.68, 9.42, 17.98], [5.71, 5.35, 18.6], [-4.28, 7.05, 19.01], [2.85, 3.11, 19.85], [4.53, 4.92, 20.48], [-2.89, 6.72, 21.14], [1.35, 2.76, 22.01], [5.8, 4.53, 22.28], [-4.58, 6.32, 23.05], [2.81, 2.29, 23.64], [4.3, 3.97, 23.85], [0.13, 11.23, 25.06], [2.29, 2.21, 25.88], [-2.29, 9.58, 25.42], [7.07, 6.23, 7.02], [-2.49, 1.97, 8.03], [-1.62, 3.97, 7.82], [-2.88, 5.67, 8.57], [4.17, 7.48, 9.09], [-0.14, 3.59, 9.83], [1.69, 5.25, 10.49], [5.71, 7.07, 11.07], [-1.43, 3.14, 11.96], [-2.85, 4.83, 12.37], [4.03, 6.64, 12.99], [0.0, 2.58, 13.62], [1.43, 4.28, 14.02], [5.71, 6.21, 14.86], [-1.18, 2.15, 15.49], [-2.85, 3.97, 16.11], [4.28, 5.91, 16.95], [-0.0, 1.72, 17.36], [1.18, 3.54, 17.98], [0.0, 5.35, 18.6], [-1.43, 1.17, 19.01], [-2.85, 3.11, 19.85], [-1.18, 4.92, 20.48], [-0.06, 0.8, 21.13], [4.35, 8.67, 21.9], [-0.12, 4.45, 22.4], [6.9, 6.32, 23.06], [-2.98, 2.33, 23.8], [-1.59, 4.13, 24.03], [4.8, 6.15, 25.26], [-1.12, 1.71, 25.99], [1.91, 5.75, 25.22], [2.9, 3.81, 39.06], [-1.38, 2.26, 39.06], [0.9, 2.69, 38.81], [-3.38, 3.38, 38.81], [-0.99, 4.48, 38.63], [-5.28, 7.47, 38.63], [5.77, 6.49, 38.25], [-7.07, 5.46, 38.25], [-4.77, 5.18, 38.41], [-0.49, 0.9, 38.41], [0.61, 3.86, 36.92], [-3.68, 8.08, 36.92], [-1.36, 2.6, 36.75], [2.92, 3.47, 36.75], [-3.22, 4.5, 36.5], [1.06, 1.57, 36.5], [-5.05, 6.42, 36.14], [7.79, 5.53, 36.14], [-7.04, 5.17, 35.98], [5.8, 6.78, 35.98], [-1.65, 3.85, 34.76], [2.63, 2.22, 34.76], [-3.63, 8.45, 34.6], [0.65, 3.5, 34.6], [3.09, 4.5, 34.26], [-1.19, 1.56, 34.26], [-7.3, 6.43, 33.93], [5.53, 5.52, 33.93], [-0.74, 11.05, 33.78], [-5.02, 6.78, 33.78], [4.67, 3.84, 32.57], [0.39, 2.23, 32.57], [2.68, 2.58, 32.42], [-1.6, 3.49, 32.42], [0.84, 4.5, 32.08], [5.13, 7.44, 32.1], [7.57, 6.43, 31.74], [-5.27, 5.52, 31.75], [5.58, 5.15, 31.6], [1.3, 0.92, 31.58], [2.4, 3.83, 30.37], [-1.86, 2.23, 30.39], [0.43, 2.58, 30.16], [4.7, 3.46, 30.21], [-1.4, 4.51, 29.85], [-5.69, 7.43, 29.84], [5.31, 6.41, 29.65], [-7.56, 5.55, 29.57], [-5.23, 5.16, 29.43], [-0.96, 0.92, 29.41], [0.15, 3.88, 28.04], [-4.1, 8.09, 28.06], [-1.87, 2.55, 28.11], [2.49, 3.52, 28.04], [-3.64, 4.48, 27.71], [0.64, 1.57, 27.56], [-5.51, 6.32, 27.45], [7.28, 5.61, 27.48], [1.02, 11.02, 27.25], [5.24, 6.76, 27.38], [2.9, 9.68, 39.06], [-1.38, 8.14, 39.06], [0.9, 8.57, 38.81], [-3.38, 9.26, 38.81], [-0.99, 10.36, 38.63], [3.29, 7.47, 38.63], [-2.79, 6.49, 38.25], [1.5, 5.46, 38.25], [3.79, 5.18, 38.41], [-0.49, 6.77, 38.41], [0.61, 9.74, 36.92], [4.89, 8.08, 36.92], [-1.36, 8.48, 36.75], [2.92, 9.35, 36.75], [5.34, 4.5, 36.5], [1.06, 7.45, 36.5], [3.51, 6.42, 36.14], [-0.77, 5.53, 36.14], [1.52, 5.17, 35.98], [-2.76, 6.78, 35.98], [-1.65, 9.73, 34.76], [2.63, 8.09, 34.76], [-3.63, 2.57, 34.6], [0.65, 9.37, 34.6], [-5.47, 4.5, 34.26], [-1.19, 7.44, 34.26], [1.26, 6.43, 33.93], [-3.03, 5.52, 33.93], [-0.74, 5.17, 33.78], [3.54, 6.78, 33.78], [-3.89, 3.84, 32.57], [0.39, 8.11, 32.57], [2.68, 8.46, 32.42], [-1.6, 9.37, 32.42], [0.84, 10.39, 32.08], [-3.44, 7.44, 32.08], [-1.0, 6.43, 31.72], [3.28, 5.51, 31.76], [-2.98, 5.16, 31.59], [1.29, 6.79, 31.59], [2.41, 9.73, 30.39], [-1.86, 8.09, 30.34], [0.42, 8.46, 30.18], [-3.86, 3.47, 30.25], [-1.41, 10.37, 29.89], [2.87, 7.45, 29.92], [-3.25, 6.41, 29.57], [1.03, 5.52, 29.58], [3.32, 5.14, 29.46], [-0.94, 6.78, 29.33], [0.15, 9.74, 28.06], [4.42, 8.13, 28.08], [-1.83, 8.42, 28.01], [2.44, 9.44, 28.14], [4.92, 4.51, 27.73], [0.71, 7.47, 27.6], [3.04, 6.37, 27.61], [-1.25, 5.61, 27.4], [1.04, 5.18, 27.28], [-3.29, 6.75, 27.28]], "relaxed_positions_A": [[1.36, 6.23, 7.02], [0.36, 7.85, 8.03], [1.23, 9.85, 7.82], [-0.02, 11.55, 8.57], [-1.54, 7.48, 9.09], [2.72, 9.46, 9.83], [-4.02, 5.25, 10.49], [0.01, 7.07, 11.07], [1.43, 9.01, 11.96], [0.0, 10.71, 12.37], [-1.68, 6.64, 12.99], [2.85, 8.46, 13.62], [-4.28, 4.28, 14.02], [0.0, 6.21, 14.86], [1.68, 8.03, 15.49], [0.0, 9.85, 16.11], [-1.43, 5.91, 16.95], [2.85, 7.6, 17.36], [-4.53, 3.54, 17.98], [-5.71, 5.35, 18.6], [1.43, 7.05, 19.01], [0.0, 8.99, 19.85], [-6.88, 4.92, 20.48], [2.9, 6.8, 21.09], [-1.39, 8.63, 21.98], [-5.67, 4.47, 22.31], [1.21, 6.22, 22.91], [0.08, 8.04, 23.6], [1.6, 9.64, 24.01], [-3.5, 5.54, 25.25], [-0.87, 7.53, 25.68], [3.56, 8.66, 25.64], [-4.35, 6.23, 7.02], [-5.34, 7.85, 8.03], [4.09, 3.97, 7.82], [2.83, 5.67, 8.57], [1.32, 1.6, 9.09], [-2.99, 9.46, 9.83], [7.4, 5.25, 10.49], [-5.7, 7.07, 11.07], [4.28, 3.14, 11.96], [2.85, 4.83, 12.37], [-7.39, 6.64, 12.99], [-2.85, 8.46, 13.62], [-1.43, 10.15, 14.02], [-5.71, 6.21, 14.86], [-4.03, 8.03, 15.49], [2.85, 3.97, 16.11], [-7.13, 5.91, 16.95], [-2.85, 7.6, 17.36], [-1.68, 9.42, 17.98], [5.71, 5.35, 18.6], [-4.28, 7.05, 19.01], [2.85, 3.11, 19.85], [4.53, 4.92, 20.48], [-2.9, 6.71, 21.15], [1.38, 2.75, 22.02], [5.81, 4.53, 22.27], [-4.57, 6.31, 23.07], [2.85, 2.29, 23.64], [4.31, 3.99, 23.85], [0.12, 11.29, 25.08], [2.3, 2.2, 25.9], [-2.28, 9.65, 25.48], [7.07, 6.23, 7.02], [-2.49, 1.97, 8.03], [-1.62, 3.97, 7.82], [-2.88, 5.67, 8.57], [4.17, 7.48, 9.09], [-0.14, 3.59, 9.83], [1.69, 5.25, 10.49], [5.71, 7.07, 11.07], [-1.43, 3.14, 11.96], [-2.85, 4.83, 12.37], [4.03, 6.64, 12.99], [0.0, 2.58, 13.62], [1.43, 4.28, 14.02], [5.71, 6.21, 14.86], [-1.18, 2.15, 15.49], [-2.85, 3.97, 16.11], [4.28, 5.91, 16.95], [0.0, 1.72, 17.36], [1.18, 3.54, 17.98], [0.0, 5.35, 18.6], [-1.43, 1.17, 19.01], [-2.85, 3.11, 19.85], [-1.18, 4.92, 20.48], [-0.06, 0.81, 21.13], [4.34, 8.69, 21.91], [-0.1, 4.45, 22.39], [6.9, 6.32, 23.05], [-2.96, 2.34, 23.79], [-1.56, 4.13, 24.02], [4.68, 6.16, 25.28], [-1.24, 1.72, 26.04], [1.76, 5.83, 25.27], [2.88, 3.79, 39.12], [-1.4, 2.25, 39.12], [0.88, 2.68, 38.86], [-3.4, 3.37, 38.86], [-1.02, 4.47, 38.68], [-5.3, 7.45, 38.68], [5.75, 6.47, 38.3], [-7.09, 5.45, 38.3], [-4.8, 5.16, 38.46], [-0.52, 0.88, 38.46], [0.58, 3.85, 36.97], [-3.7, 8.07, 36.97], [-1.38, 2.59, 36.8], [2.9, 3.46, 36.8], [-3.24, 4.48, 36.55], [1.04, 1.56, 36.55], [-5.07, 6.41, 36.19], [7.77, 5.52, 36.19], [-7.06, 5.16, 36.03], [5.78, 6.76, 36.03], [-1.67, 3.84, 34.82], [2.61, 2.2, 34.81], [-3.65, 8.44, 34.65], [0.63, 3.48, 34.65], [3.07, 4.49, 34.31], [-1.21, 1.55, 34.31], [-7.33, 6.42, 33.99], [5.51, 5.5, 33.99], [-0.76, 11.04, 33.83], [-5.04, 6.77, 33.83], [4.65, 3.83, 32.62], [0.37, 2.22, 32.62], [2.65, 2.57, 32.47], [-1.62, 3.48, 32.47], [0.82, 4.49, 32.14], [5.12, 7.43, 32.16], [7.56, 6.42, 31.8], [-5.29, 5.52, 31.79], [5.56, 5.14, 31.65], [1.28, 0.9, 31.63], [2.39, 3.83, 30.43], [-1.88, 2.21, 30.46], [0.42, 2.57, 30.22], [4.69, 3.44, 30.27], [-1.41, 4.5, 29.93], [-5.69, 7.42, 29.89], [5.28, 6.36, 29.7], [-7.56, 5.56, 29.63], [-5.23, 5.12, 29.5], [-0.96, 0.91, 29.48], [0.13, 3.87, 28.11], [-4.1, 8.09, 28.1], [-1.87, 2.55, 28.2], [2.47, 3.5, 28.1], [-3.63, 4.47, 27.74], [0.63, 1.57, 27.54], [-5.5, 6.31, 27.51], [7.3, 5.62, 27.55], [1.0, 11.01, 27.3], [5.26, 6.77, 27.42], [2.88, 9.67, 39.12], [-1.4, 8.12, 39.12], [0.88, 8.55, 38.86], [-3.4, 9.25, 38.86], [-1.02, 10.34, 38.68], [3.26, 7.45, 38.68], [-2.81, 6.47, 38.3], [1.47, 5.45, 38.3], [3.77, 5.16, 38.46], [-0.52, 6.76, 38.46], [0.58, 9.73, 36.97], [4.86, 8.07, 36.97], [-1.38, 8.46, 36.8], [2.9, 9.33, 36.8], [5.32, 4.48, 36.55], [1.04, 7.43, 36.55], [3.49, 6.41, 36.19], [-0.79, 5.52, 36.19], [1.5, 5.16, 36.03], [-2.78, 6.76, 36.03], [-1.67, 9.72, 34.82], [2.61, 8.08, 34.81], [-3.65, 2.56, 34.65], [0.63, 9.36, 34.65], [-5.49, 4.49, 34.31], [-1.21, 7.43, 34.31], [1.24, 6.42, 33.99], [-3.05, 5.5, 33.99], [-0.76, 5.16, 33.83], [3.52, 6.77, 33.83], [-3.91, 3.83, 32.62], [0.37, 8.09, 32.62], [2.65, 8.45, 32.47], [-1.62, 9.36, 32.47], [0.83, 10.37, 32.14], [-3.45, 7.43, 32.14], [-1.02, 6.41, 31.78], [3.25, 5.51, 31.81], [-2.99, 5.15, 31.65], [1.28, 6.77, 31.64], [2.38, 9.72, 30.43], [-1.88, 8.07, 30.41], [0.4, 8.45, 30.23], [-3.87, 3.46, 30.31], [-1.42, 10.35, 29.94], [2.87, 7.43, 29.93], [-3.27, 6.38, 29.65], [1.02, 5.53, 29.62], [3.32, 5.12, 29.51], [-0.94, 6.79, 29.44], [0.13, 9.74, 28.11], [4.4, 8.12, 28.11], [-1.81, 8.41, 28.09], [2.42, 9.43, 28.18], [4.93, 4.51, 27.76], [0.71, 7.48, 27.58], [3.05, 6.33, 27.62], [-1.22, 5.63, 27.52], [1.02, 5.15, 27.34], [-3.28, 6.75, 27.38]], "largest_force_eV_per_A": 0.072}, "notes_on_the_results": {"warnings": ["The joined cell has rearranged, moving an atom of Ag in AgAlS₂ by 2.9 Å, and another search could end elsewhere.", "The crystals have begun to react or mix, and the values include that. These atoms have lost at least half of their shortest bonds to their own crystal, and are bonded to the other: 1 Ag of AgAlS₂ (from S to B) and 1 S of AgAlS₂ (from Ag to Mo)."]}, "run_times": ["structure search with the learned potential PET-MAD and D3 (216 atoms): 763 s on 16 vCPUs (AMD EPYC).", "r²SCAN+rVV10 potentials and edges of a bulk crystal in our DFT code (8 atoms): 5 s on 16 vCPUs (AMD EPYC).", "HSE06 band edges of a bulk crystal in our DFT code (8 atoms): 9 s on 16 vCPUs (AMD EPYC).", "r²SCAN+rVV10 relaxation of a slab in our DFT code, 5 runs (96 to 216 atoms): 64 to 1,407 s each on 16 vCPUs (AMD EPYC, Intel Xeon).", "r²SCAN+rVV10 single point of a slab in our DFT code, 2 runs (216 atoms): 556 to 573 s each on 60 vCPUs (Intel Xeon).", "r²SCAN+rVV10 single point of a slab in our DFT code, 3 runs (96 to 120 atoms): 71 to 99 s each on 16 vCPUs (AMD EPYC)."]}